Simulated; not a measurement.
{"series": "Adsorption of single atoms on bare monoclinic HfO₂(001)", "what_changes": "the element", "about": "These values are gathered from the members' own records, and the series may have further members that aren't given here. A pair of members is compared in the methods that have both. The methods disagree on it if two put it in opposite orders, each by more than any stated margin, and it's otherwise too close to tell if one is within that margin. Signs are counted likewise. A percentage is null where the mean size is within the margin. Agreement between methods doesn't show that they're right.", "quantities": [{"quantity": "adsorption energy, in eV", "methods_and_checks": ["Plane-wave PAW DFT, with one adsorbate in a periodic slab's cell. A learned potential proposed the poses, r²SCAN+rVV10 relaxed the best, and the other functionals took its lowest structure, which they relaxed again on metals and left as it was elsewhere, so another form may be lower in them. Each value is for the lowest structure found in which the adsorbate stays whole, counted from the clean slab and the free adsorbate, and is negative for binding. A member that reacted in every start, or in effect in its lowest structure, is missing. Reactions weren't searched for and no barrier was calculated, so a member with no remark on a lower product may be only metastable too. Members can also differ in their cell, as each one's coverage shows, and unlike surfaces in their slab's thickness and in how fully they're ended."], "members": [{"member": "H", "note": "0.9 per nm²; H bonded to the surface's O at 0.97 Å; counted from a metastable form of the clean slab; its class is unchecked against measurements", "r²SCAN+rVV10": -1.6, "rev-vdW-DF2": -1.57, "RPBE-D3": -1.42, "HSE06-D3": -1.6, "ωB97M-V": -1.41}, {"member": "N", "note": "0.9 per nm²; N bonded to the surface's Hf at 2.23 Å, with 1 Hf–O bond of the slab opened; counted from a metastable form of the clean slab; its class is unchecked against measurements", "r²SCAN+rVV10": -2.54, "rev-vdW-DF2": -2.75, "RPBE-D3": -2.47, "HSE06-D3": -2.59, "ωB97M-V": -2.42}, {"member": "O", "note": "0.9 per nm²; O bonded to the surface's Hf at 2.09 Å; counted from a metastable form of the clean slab; its class is unchecked against measurements", "r²SCAN+rVV10": -3.0, "rev-vdW-DF2": -3.22, "RPBE-D3": -2.74, "HSE06-D3": -2.82, "ωB97M-V": -2.88}, {"member": "F", "note": "0.9 per nm²; F bonded to the surface's Hf at 2.02 Å, with 1 Hf–O bond of the slab opened; counted from a metastable form of the clean slab; its class is unchecked against measurements", "r²SCAN+rVV10": -3.87, "rev-vdW-DF2": -3.7, "RPBE-D3": -3.27, "HSE06-D3": -3.63, "ωB97M-V": -3.61}, {"member": "Cl", "note": "0.9 per nm²; Cl bonded to the surface's Hf at 2.49 Å, with 1 Hf–O bond of the slab opened; counted from a metastable form of the clean slab; its class is unchecked against measurements", "r²SCAN+rVV10": -2.38, "rev-vdW-DF2": -2.09, "RPBE-D3": -1.83, "HSE06-D3": -2.25, "ωB97M-V": -2.02}], "agreement": {"margin": 0.05, "all methods": {"on_each_member's_sign": {"agree": 5, "disagree": 0}, "on_each_pair's_order": {"agree": 10, "disagree": 0}}, "rev-vdW-DF2 against r²SCAN+rVV10": {"on_each_member's_sign": {"agree": 5, "disagree": 0}, "on_each_pair's_order": {"agree": 10, "disagree": 0}, "mean_difference": 0.012, "mean_absolute_difference_as_percent_of_the_mean_size": 6.9, "mean_absolute_difference_in_changes_between_members_as_percent_of_their_mean_size": 27.1}, "RPBE-D3 against r²SCAN+rVV10": {"on_each_member's_sign": {"agree": 5, "disagree": 0}, "on_each_pair's_order": {"agree": 10, "disagree": 0}, "mean_difference": 0.332, "mean_absolute_difference_as_percent_of_the_mean_size": 12.4, "mean_absolute_difference_in_changes_between_members_as_percent_of_their_mean_size": 27.7}, "HSE06-D3 against r²SCAN+rVV10": {"on_each_member's_sign": {"agree": 5, "disagree": 0}, "on_each_pair's_order": {"agree": 10, "disagree": 0}, "mean_difference": 0.1, "mean_absolute_difference_as_percent_of_the_mean_size": 4.5, "mean_absolute_difference_in_changes_between_members_as_percent_of_their_mean_size": 14.7}, "ωB97M-V against r²SCAN+rVV10": {"on_each_member's_sign": {"agree": 5, "disagree": 0}, "on_each_pair's_order": {"agree": 10, "disagree": 0}, "mean_difference": 0.21, "mean_absolute_difference_as_percent_of_the_mean_size": 7.8, "mean_absolute_difference_in_changes_between_members_as_percent_of_their_mean_size": 12.0}}}]}